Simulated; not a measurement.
{"formula": "HgMnGa4Se8", "space_group": "C2", "property": "orbital make-up of the electronic states", "method": {"name": "r²SCAN+rVV10, with Löwdin's projections of the states", "program": "our DFT code", "known_error": "In our tests on 61 crystals, our DFT code and VASP agreed within 0.05 eV on a centre and 1 point on a share nine times in ten, but another choice of orbitals often changes a share by 10 to 60% of itself, and typically moves a centre by 0.1 eV, or by 0.3 for an early metal's d and 0.7 for a metal's p."}, "notes": ["Our DFT code projects the states on free atoms' orbitals, made orthogonal by Löwdin's method, and our own script averages over energy, so counts and shares are approximate.", "A shell's centre is the mean energy of the middle 80% of its filled states, over all its element's atoms, and its marks are the means around their 10% and 90% points. Its count includes its share of the bonds, so a formally empty shell has one too.", "Energies are from the valence-band top, and states are counted down to −12 eV, or −17 for Hg 5d, Ga 4s, Ga 4p and Se 4p. A shell may have gaps between its marks, so its centre is a mean and needn't be a level. Weight in a distant band can pull a mark far out, and the centre too.", "The shares of the highest filled and the lowest empty state are means over any states that are degenerate with them. Those within 0.3 eV can differ, since a flatter band nearby can outweigh that state.", "These states are calculated without spin–orbit coupling, which would split Hg 5d and Se 4p.", "The remaining notes are on the crystal's structure and ground state.", "Without a U, the gap in r²SCAN+rVV10 of a compound with moments on an open d shell can be several times too narrow.", "With spin–orbit coupling a gap in r²SCAN+rVV10 is usually too narrow, so it needn't be nearer the real one than the gap without.", "r²SCAN+rVV10 can choose the wrong magnetic order, or give one to a crystal that really has none."], "caution": "Some of these results are doubtful; see the notes after them.", "structure": {"cell": {"a": 8.067, "b": 10.791, "c": 8.066, "beta": 90}, "sites": [["Hg", "2a", 0, 0, 0], ["Mn", "2b", 0, 0.4985, 0.5], ["Ga", "2a", 0, 0.497, 0], ["Ga", "2b", 0, 0.0012, 0.5], ["Ga", "4c", 0.2502, 0.7491, 0.2505], ["Se", "4c", 0.0056, 0.6317, 0.7598], ["Se", "4c", 0.0121, 0.1412, 0.2682], ["Se", "4c", 0.2334, 0.357, 0.0115], ["Se", "4c", 0.2389, 0.8667, 0.506]], "relaxed_in": "r²SCAN+rVV10", "starting_structure": "a guess, made by putting other elements into another crystal's structure, and relaxing or resizing it with learned potentials"}, "values": {"filled_shells": {"Hg 5d": {"electrons_per_atom": 9.9, "centre_eV": -6.35, "lower_mark_eV": -6.7, "upper_mark_eV": -4.9}, "Mn 3d": {"electrons_per_atom": 5.3, "centre_eV": -2.55, "lower_mark_eV": -3.6, "upper_mark_eV": -0.8}, "Ga 4s": {"electrons_per_atom": 1.0, "centre_eV": -7.07, "lower_mark_eV": -13.3, "upper_mark_eV": -4.2}, "Ga 4p": {"electrons_per_atom": 1.7, "centre_eV": null, "lower_mark_eV": null, "upper_mark_eV": -1.5}, "Se 4p": {"electrons_per_atom": 4.6, "centre_eV": -2.31, "lower_mark_eV": -5.5, "upper_mark_eV": -0.5}}, "shares_within_0.3_eV_of_the_valence_band_top_percent": {"Se 4p": 83, "Mn 3d": 10, "Ga 4p": 2, "Hg 5d": 1, "the rest": 4}, "shares_within_0.3_eV_of_the_conduction_band_bottom_percent": {"Se 4p": 29, "Ga 4s": 18, "Ga 4p": 4, "Mn 3d": 4, "the rest": 45}, "shares_of_the_highest_filled_state_percent": {"Se 4p": 87, "Mn 3d": 6, "Hg 5d": 2, "Ga 4p": 1, "the rest": 3}, "shares_of_the_lowest_empty_state_percent": {"Se 4p": 26, "Ga 4s": 20, "Ga 4p": 3, "Mn 3d": 2, "the rest": 49}}, "ground_state": {"method": "r²SCAN+rVV10", "program": "our DFT code", "energy_above_hull_meV_per_atom": 0, "magnetic_order": "antiferromagnetic"}, "notes_on_the_results": {"notes": ["Part of Ga 4p lies far down, among the s bands, which pull its lower mark down to −12.8 eV, and can pull its centre too, which comes out at −5.46 eV, so neither is given as a value.", "The rest of the states lies in shells that aren't named, such as most elements' outer s, or in no orbital, as between the atoms. At the conduction-band bottom it is so large that the named shells are a poor description. Most metals' empty p shells aren't projected on, so their neighbours' counts and shares take in part of that weight.", "The remaining notes are on the crystal's structure and ground state.", "The ground state's band edges weren't searched for again with spin–orbit coupling, so its gap with that may be too wide."]}, "run_times": {"this_property": ["Our DFT code, r²SCAN+rVV10 single point with density of states (28 atoms, 36 k-points, 324-point k-mesh for the density of states, spin-polarised): 12 min on 16 vCPUs (Intel Xeon)."]}}